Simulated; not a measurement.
{"formula": "Sr2NbN3", "space_group": "Cmc2_1", "property": "band gap", "method": {"name": "HSE06, without phonons or spin–orbit coupling, but for the values that name the coupling", "program": "dft", "known_error": "In our tests on 150 semiconductors to which it gave 1 to 4 eV, HSE06 missed the measured gap by 0.3 eV on average, and was up to about 1 eV too narrow in ionic ones."}, "notes": ["Coordinates of k are in the reciprocal axes of the conventional cell."], "caution": "The crystal's structure or ground state is in some doubt; see the notes after the results.", "values": {"band_gap_eV": 3.41, "gap_type": "indirect", "valence_top_at": "zone-boundary point k = (1, 0, 0)", "conduction_bottom_at": "Γ", "least_direct_gap_eV": 3.55, "least_direct_gap_at": "Γ", "band_gap_with_spin_orbit_eV": 3.41}, "structure": {"cell": {"a": 11.788, "b": 6.886, "c": 5.557}, "sites": [["Sr", "8b", 0.1611, 0.1704, 0], ["Nb", "4a", 0, 0.3446, 0.5278], ["N", "4a", 0, 0.3911, 0.8766], ["N", "8b", 0.1365, 0.1977, 0.4704]], "relaxed_in": "r²SCAN", "starting_structure": "a guess, made by putting other elements into a known structure and scaling its cell"}, "ground_state": {"method": "r²SCAN", "program": "dft", "energy_above_hull_meV_per_atom": 0, "band_gap_eV": 2.78, "magnetic_order": "none"}, "notes_on_the_results": {"notes": ["Spin–orbit coupling doesn't change the gap in r²SCAN on this structure, and so is taken not to change HSE06's.", "The remaining notes are on the crystal's structure and ground state.", "The crystal's relaxation moved far from the starting structure."]}, "run_times": {"this_property": ["HSE06 single point with band energies (12 atoms, 48 k-points, bands at 3 k-points): 35 s on 16 vCPUs (AMD EPYC).", "r²SCAN+SOC single point with band energies (12 atoms, 48 k-points, with a search for the band edges over many further k-points): 36 s on 16 vCPUs (AMD EPYC).", "Together these used 19 vCPU-minutes.", "Of these, the runs added for a study of the band edges with spin–orbit coupling (methods run: r²SCAN+SOC) used 9.6 vCPU-minutes.", "A calculation may also rest on runs that weren't added for it."]}}